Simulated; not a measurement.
{"material": "R-3m PtCoO₂(0001) on P-3m1 Pd₃P₂S₈(0001)", "family": "metals on semiconductors and insulators", "design": {"substrate": "Pd3P2S8", "film": "PtCoO2", "fit": 1}, "method": "One abrupt interface between two stoichiometric slabs in vacuum, at 0 K, with the film strained to the substrate. Indices are on the axes of each space group's standard setting. Each crystal was relaxed beforehand in r²SCAN+rVV10 in VASP. The learned potential PET-MAD ranked its faces and endings, and with D3 chose the arrangement, and but for magnetic metals and some other magnets set the film's thinning and inner displacements and each slab's far face, which DFT holds as they are. r²SCAN+rVV10 in our DFT code (PAW, 480 eV, dipole correction) relaxed up to 6 Å on each side of the interface, and the same atoms of each slab alone, for up to three pairs of endings. The values are those of the pair with the highest work of separation less the cost of its two cuts, which is the potential's. Band edges are those of the unstrained bulk crystals in HSE06, plus any spin–orbit shift from r²SCAN in VASP, lined up by the atoms' potentials in each slab's middle, and followed to the interface along any field there.", "check_against_measurements": {"summary": "The barriers were compared with published measurements on 249 pairs, whatever face was measured and with a pair's two barriers related by its measured gap, and were 0.45 eV off for electrons and 0.53 for holes (root mean square), with the largest misses on wide gaps. Their differences between two substrates under one metal beat predicting none, though for electrons only narrowly without the gaps of over 5 eV, but those between two metals on one substrate didn't: they were 0.44 eV off against 0.38, though 70% of those measured at 0.2 eV or more had the right sign. The works were compared with those of 62 pairs, mostly from liquid drops on ceramics or glass and then raised by 28% (the median by which the solid metals' calculated surface energies exceed their liquids' measured surface tensions), and were 0.76 J/m² too high on average, most of all on nitrides, SiC and diamond, and their differences were worse than predicting none (1.04 against 0.54 J/m²). The dipole is unchecked. Where two metals' barriers were calculated to differ by 0.65 eV or more, the measured difference was typically a third of that, so a ranking of metals is the calculation's, and may not hold in real contacts. The 25 electron barriers that were calculated at 0.6 eV or less, with 1.5 eV or more for holes, were 0.5 eV too low on average. About a fifth of the library was added after this comparison: most of its magnets, ordered alloys and semimetals, every crystal of over 24 atoms, and those with Pr, Nd or a noble gas. Eleven electron barriers with those metals, seven of them Cr's, were then 0.77 eV off, or 0.43 without Cr on BN, which was 2.2 eV too low. Three more were stopped unfinished.", "properties": {"electron barrier": {"bar": "missed, with an error in a change of substrate of 0.63 eV, against a bar of 0.40 and 1.31 for predicting no change", "least_change_taken_as_resolved": "0.65 eV"}, "hole barrier": {"bar": "missed, with an error in a change of substrate of 0.80 eV, against a bar of 0.40 and 1.71 for predicting no change", "least_change_taken_as_resolved": "0.8 eV"}}, "failed": {"a barrier's change between two metals on one substrate": "an error of 0.44 eV, against a bar of 0.40 and 0.38 for predicting no change", "work of separation": "an error in a change of 1.04 J/m², against a bar of 0.45 and 0.54 for predicting no change"}}, "warnings": ["Nothing tests whether the two crystals would react, or whether this interface could be grown. Other faces, endings or oxygen contents can give very different values."], "caution": "Some of these results are doubtful; see the notes after them.", "substrate": {"formula": "Pd3P2S8", "space_group": "P-3m1", "lattice_lengths_A": [6.863, 6.863, 7.261], "face": "(0001)", "cells_in_the_ending": 1, "outer_planes_before_relaxing": "S, P at 1.9 Å, S₃ at 3.0 Å", "hse06_gap_eV": 2.52, "r2scan_rvv10_gap_without_spin_orbit_coupling_eV": 1.69, "spin_orbit_coupling_included": true, "bare_ionisation_energy_eV": 7.01, "bare_electron_affinity_eV": 4.49}, "film": {"formula": "PtCoO2", "space_group": "R-3m", "lattice_lengths_A": [2.815, 2.815, 17.819], "face": "(0001)", "cells_in_the_ending": 1, "outer_planes_before_relaxing": "Pt, O at 2.0 Å, Co at 3.0 Å", "note": "The lattice lengths are the unstrained crystal's, and the bare levels the strained film's.", "bare_work_function_eV": 5.58}, "fit": "19 cells of PtCoO₂(0001) on 3 of Pd₃P₂S₈(0001), with [17-80] along [1-100], in 122.4 Å² and 269 atoms; the film is strained by −3.1% and −3.1% in the plane and +1.5% along its normal", "values": {"electron_barrier_eV": 1.0, "hole_barrier_eV": 1.52, "work_of_separation_J_per_m2": 2.64, "shortest_distance_across_A": 2.11, "interface_dipole_eV": 0.09}, "standard_errors": {}, "definitions": {"electron_barrier_eV": "The substrate's conduction edge less the Fermi level.", "hole_barrier_eV": "The Fermi level less the substrate's valence edge.", "work_of_separation_J_per_m2": "The energy to part the interface into two relaxed slabs, with the film still strained.", "shortest_distance_across_A": "The shortest distance between an atom of the substrate and one of the film.", "interface_dipole_eV": "How far joining raises the film's levels against the substrate's, from where a common vacuum level puts them."}, "search": ["the learned potential PET-MAD, with D3's dispersion, relaxed 32 placings of 2 pairs of endings, and has a work of separation of 2.60 J/m² for this one", "Pd₃P₂S₈ ends, before relaxing and in one cell of its face, in S, P at 1.9 Å, S₃ at 3.0 Å", "PtCoO₂ ends, before relaxing and in one cell of its face, in Pt, O at 2.0 Å, Co at 3.0 Å"], "other_endings": [], "bonding": "shortest distance across 2.11 Å (Pt–P, the film's atom first); contacts within 1.17 times their covalent radii and 0.7 Å of both atoms' shortest: Pt–P 4.1 per nm² at 2.11–2.45 Å, Pt–S 9.8 per nm² at 2.21–2.48 Å", "structure": {"cell_A": [[0.0, 11.887, 0.0], [-10.295, -5.944, 0.0], [0.0, 0.0, 46.08]], "symbols": "S P S S S Pd Pd Pd S S S P S S P S S S Pd Pd Pd S S S P S S P S S S Pd Pd Pd S S S P S S P S S S Pd Pd Pd S S S P S S P S S S Pd Pd Pd S S S P S S P S S S Pd Pd Pd S S S P S S P S S S Pd Pd Pd S S S P S S P S S S Pd Pd Pd S S S P S S P S S S Pd Pd Pd S S S P S O Co O Pt O Co O Pt O Co O Pt O Co O Pt O Co O Pt O Co O Pt O Co O Pt O Co O Pt O Co O Pt O Co O Pt O Co O Pt O Co O Pt O Co O Pt O Co O Pt O Co O Pt O Co O Pt O Co O Pt O Co O Pt O Co O Pt O Co O Pt O Co O Pt O Co O Pt O Co O Pt O Co O Pt O Co O Pt O Co O Pt O Co O Pt O Co O Pt O Co O Pt O Co O Pt O Co O Pt O Co O Pt O Co O Pt O Co O Pt O Co O Pt O Co O Pt O Co O Pt O Co O Pt", "substrate_atoms": 117, "positions_from_the_learned_potential_A": [[-3.44, 1.98, 6.5], [-3.43, 1.99, 8.4], [-3.43, 3.82, 9.47], [-5.02, 1.07, 9.47], [-1.85, 1.07, 9.47], [-1.71, 2.98, 10.83], [-5.15, 2.98, 10.82], [-6.87, 5.94, 10.82], [-6.86, 2.13, 12.18], [-5.28, 4.88, 12.18], [-8.45, 4.88, 12.18], [-6.86, 3.96, 13.24], [-3.43, 1.98, 13.76], [-6.86, 3.96, 15.14], [-3.43, 1.98, 15.67], [-3.43, 3.81, 16.72], [-5.02, 1.07, 16.72], [-1.85, 1.07, 16.72], [-1.72, 2.97, 18.08], [-5.15, 2.97, 18.08], [-6.86, 5.94, 18.08], [-6.86, 2.13, 19.44], [-5.28, 4.88, 19.44], [-8.45, 4.88, 19.44], [-6.86, 3.96, 20.5], [-3.43, 1.98, 21.02], [-6.86, 3.96, 22.4], [-3.43, 1.98, 22.93], [-3.55, 3.81, 24.09], [-5.05, 1.14, 24.09], [-1.85, 1.08, 23.97], [-1.76, 3.01, 25.38], [-5.14, 2.93, 25.59], [-6.9, 6.02, 25.34], [-6.84, 2.08, 27.03], [-5.39, 4.83, 27.04], [-8.69, 5.03, 26.43], [-7.3, 4.08, 27.61], [-6.96, -3.72, 27.84], [-6.87, 7.92, 6.5], [-6.86, -3.96, 8.4], [-6.86, -2.13, 9.47], [-8.45, -4.87, 9.47], [-5.28, 7.01, 9.47], [-5.15, -2.97, 10.83], [-8.58, -2.97, 10.82], [-0.0, 5.94, 10.82], [-10.29, -3.81, 12.18], [-8.71, -1.06, 12.18], [-1.59, 4.88, 12.18], [-10.29, -1.98, 13.24], [-6.86, -3.96, 13.76], [-10.29, -1.98, 15.14], [-6.86, -3.96, 15.67], [-6.86, -2.13, 16.72], [-8.45, 7.01, 16.72], [-5.28, 7.01, 16.72], [-5.15, -2.97, 18.08], [-8.58, -2.97, 18.08], [-0.0, 5.94, 18.08], [-0.0, 2.13, 19.44], [-8.71, -1.07, 19.44], [-1.59, 4.88, 19.44], [-10.29, -1.98, 20.5], [-6.86, -3.96, 21.02], [-10.29, -1.98, 22.4], [-6.86, -3.96, 22.93], [-6.66, -2.08, 23.9], [-8.46, -4.82, 23.93], [-5.26, 7.02, 24.02], [-5.19, 8.85, 25.47], [-8.48, -2.8, 25.18], [-0.04, 6.0, 25.46], [-10.14, -3.7, 26.41], [-8.62, -0.98, 26.68], [-1.62, 4.8, 26.94], [-10.08, -2.08, 27.86], [-0.14, 8.23, 27.85], [-0.0, 7.92, 6.5], [-10.29, 1.99, 8.4], [-10.29, 3.82, 9.47], [-1.59, 7.01, 9.47], [-8.71, 1.07, 9.47], [-8.58, 2.98, 10.83], [-1.72, 8.92, 10.82], [-3.43, 0.0, 10.82], [-3.43, 8.07, 12.18], [-1.85, -1.06, 12.18], [-5.02, -1.06, 12.18], [-3.43, 9.91, 13.24], [-0.0, 7.92, 13.76], [-3.43, 9.91, 15.14], [-0.0, 7.92, 15.67], [-0.0, 9.76, 16.72], [-1.59, 7.01, 16.72], [-8.71, 1.07, 16.72], [-8.58, 2.97, 18.08], [-1.72, 8.92, 18.08], [-3.43, 0.0, 18.08], [-3.43, 8.07, 19.44], [-1.85, -1.07, 19.44], [-5.02, -1.07, 19.44], [-3.43, 9.91, 20.5], [-0.0, 7.92, 21.02], [-3.43, 9.91, 22.4], [-0.0, 7.92, 22.93], [-0.08, 9.73, 23.94], [-1.59, 6.86, 23.9], [-8.75, 1.02, 24.04], [-8.66, 2.96, 25.33], [-1.84, 8.75, 25.21], [-3.44, 0.06, 25.4], [-3.6, 7.78, 26.91], [-1.82, 10.67, 26.47], [-4.92, -0.89, 27.02], [-3.3, 9.74, 27.58], [-2.42, 1.6, 27.87], [-8.15, 5.77, 39.58], [-7.97, 4.21, 38.67], [-7.79, 2.64, 37.62], [-7.79, 2.64, 35.65], [-7.77, 2.64, 33.65], [-8.16, 5.77, 32.68], [-7.99, 4.21, 31.7], [-7.87, 4.21, 29.65], [-8.69, -1.42, 39.58], [-8.51, -2.99, 38.67], [-8.33, -4.55, 37.62], [-8.34, -4.56, 35.65], [-8.33, -4.54, 33.65], [-8.69, -1.43, 32.67], [-8.54, -2.99, 31.65], [-8.54, -3.04, 29.44], [-9.78, -3.93, 39.58], [-9.6, -5.49, 38.67], [-9.41, 4.83, 37.62], [-9.42, 4.83, 35.65], [-9.42, 4.83, 33.67], [-9.79, -3.92, 32.65], [-9.6, -5.49, 31.7], [-9.61, 6.31, 29.59], [-0.56, 11.4, 39.58], [-0.38, 9.84, 38.67], [-0.2, 8.27, 37.62], [-0.21, 8.27, 35.65], [-0.2, 8.28, 33.67], [-0.57, 11.41, 32.68], [-0.39, 9.88, 31.69], [-0.34, 9.78, 29.57], [-9.23, 3.27, 39.58], [-9.05, 1.7, 38.67], [-8.87, 0.14, 37.62], [-8.88, 0.14, 35.65], [-8.86, 0.15, 33.66], [-9.23, 3.27, 32.68], [-9.02, 1.69, 31.69], [-9.09, 1.7, 29.6], [-0.02, 6.71, 39.58], [-10.14, -0.8, 38.67], [-9.96, -2.36, 37.62], [-9.96, -2.37, 35.65], [-9.97, -2.35, 33.66], [-0.02, 6.72, 32.69], [-10.14, -0.77, 31.74], [-10.13, -0.85, 29.67], [-1.11, 4.21, 39.58], [-0.93, 2.64, 38.67], [-0.75, 1.08, 37.62], [-0.75, 1.07, 35.65], [-0.77, 1.1, 33.66], [-1.13, 4.21, 32.65], [-0.92, 2.65, 31.66], [-1.0, 2.59, 29.5], [-2.19, 1.7, 39.58], [-2.01, 0.14, 38.67], [-1.83, 10.46, 37.62], [-1.83, 10.46, 35.65], [-1.84, 10.46, 33.67], [-2.21, 1.71, 32.64], [-2.0, 0.09, 31.68], [-2.03, 0.18, 29.59], [-3.27, -0.8, 39.58], [-3.09, 9.52, 38.67], [-2.91, 7.96, 37.62], [-2.92, 7.96, 35.65], [-2.92, 7.94, 33.65], [-3.29, -0.8, 32.66], [-3.09, 9.52, 31.72], [-3.09, 9.59, 29.68], [-4.36, 8.59, 39.58], [-4.18, 7.02, 38.67], [-4.0, 5.46, 37.62], [-4.0, 5.45, 35.65], [-4.0, 5.46, 33.63], [-4.36, 8.57, 32.65], [-4.18, 7.02, 31.6], [-4.06, 7.12, 29.41], [-1.65, 8.9, 39.58], [-1.47, 7.33, 38.67], [-1.29, 5.77, 37.62], [-1.29, 5.77, 35.65], [-1.31, 5.78, 33.65], [-1.65, 8.9, 32.68], [-1.49, 7.32, 31.68], [-1.38, 7.37, 29.59], [-2.73, 6.4, 39.58], [-2.55, 4.83, 38.67], [-2.37, 3.27, 37.62], [-2.38, 3.26, 35.65], [-2.39, 3.27, 33.63], [-2.75, 6.39, 32.62], [-2.56, 4.84, 31.58], [-2.47, 4.89, 29.39], [-3.82, 3.89, 39.58], [-3.64, 2.33, 38.67], [-3.45, 0.76, 37.62], [-3.46, 0.76, 35.65], [-3.47, 0.77, 33.64], [-3.82, 3.9, 32.62], [-3.69, 2.35, 31.65], [-3.66, 2.3, 29.56], [-4.9, 1.39, 39.58], [-4.72, -0.17, 38.67], [-4.54, -1.74, 37.62], [-4.54, -1.74, 35.65], [-4.55, -1.75, 33.65], [-4.91, 1.39, 32.62], [-4.73, -0.17, 31.6], [-4.82, -0.26, 29.45], [-5.98, -1.11, 39.58], [-5.8, -2.68, 38.67], [-5.62, 7.65, 37.62], [-5.63, 7.64, 35.65], [-5.63, 7.62, 33.64], [-5.98, -1.11, 32.64], [-5.78, -2.66, 31.66], [-5.89, -2.74, 29.6], [-7.07, -3.61, 39.58], [-6.89, 6.71, 38.67], [-6.71, 5.14, 37.62], [-6.71, 5.14, 35.65], [-6.69, 5.13, 33.64], [-7.07, -3.62, 32.64], [-6.9, 6.66, 31.66], [-6.88, 6.74, 29.58], [-5.44, 6.08, 39.58], [-5.26, 4.52, 38.67], [-5.08, 2.95, 37.62], [-5.08, 2.95, 35.65], [-5.08, 2.96, 33.63], [-5.44, 6.07, 32.62], [-5.25, 4.52, 31.57], [-5.17, 4.59, 29.45], [-6.52, 3.58, 39.58], [-6.34, 2.02, 38.67], [-6.16, 0.45, 37.62], [-6.17, 0.45, 35.65], [-6.15, 0.45, 33.65], [-6.52, 3.58, 32.62], [-6.34, 2.0, 31.59], [-6.38, 1.96, 29.45], [-7.61, 1.08, 39.58], [-7.43, -0.49, 38.67], [-7.25, -2.05, 37.62], [-7.25, -2.05, 35.65], [-7.23, -2.06, 33.64], [-7.59, 1.07, 32.65], [-7.43, -0.49, 31.66], [-7.51, -0.5, 29.54]], "relaxed_positions_A": [[-3.44, 1.98, 6.5], [-3.43, 1.99, 8.4], [-3.43, 3.82, 9.47], [-5.02, 1.07, 9.47], [-1.85, 1.07, 9.47], [-1.71, 2.98, 10.83], [-5.15, 2.98, 10.82], [-6.87, 5.94, 10.82], [-6.86, 2.13, 12.18], [-5.28, 4.88, 12.18], [-8.45, 4.88, 12.18], [-6.86, 3.96, 13.24], [-3.43, 1.98, 13.76], [-6.86, 3.96, 15.14], [-3.43, 1.98, 15.67], [-3.43, 3.81, 16.72], [-5.02, 1.07, 16.72], [-1.85, 1.07, 16.72], [-1.72, 2.97, 18.08], [-5.15, 2.97, 18.08], [-6.86, 5.94, 18.08], [-6.86, 2.13, 19.44], [-5.28, 4.88, 19.44], [-8.45, 4.88, 19.44], [-6.86, 3.96, 20.5], [-3.43, 1.98, 21.02], [-6.86, 3.96, 22.4], [-3.43, 1.98, 22.93], [-3.55, 3.81, 24.09], [-5.04, 1.14, 24.13], [-1.85, 1.08, 23.96], [-1.74, 3.0, 25.36], [-5.09, 2.92, 25.66], [-6.84, 6.04, 25.37], [-6.78, 2.08, 27.15], [-5.36, 4.81, 27.16], [-8.62, 5.01, 26.43], [-7.29, 4.07, 27.68], [-6.92, -3.74, 27.9], [-6.87, 7.92, 6.5], [-6.86, -3.96, 8.4], [-6.86, -2.13, 9.47], [-8.45, -4.87, 9.47], [-5.28, 7.01, 9.47], [-5.15, -2.97, 10.83], [-8.58, -2.97, 10.82], [-0.0, 5.94, 10.82], [-10.29, -3.81, 12.18], [-8.71, -1.06, 12.18], [-1.59, 4.88, 12.18], [-10.29, -1.98, 13.24], [-6.86, -3.96, 13.76], [-10.29, -1.98, 15.14], [-6.86, -3.96, 15.67], [-6.86, -2.13, 16.72], [-8.45, 7.01, 16.72], [-5.28, 7.01, 16.72], [-5.15, -2.97, 18.08], [-8.58, -2.97, 18.08], [0.0, 5.94, 18.08], [0.0, 2.13, 19.44], [-8.71, -1.07, 19.44], [-1.59, 4.88, 19.44], [-10.29, -1.98, 20.5], [-6.86, -3.96, 21.02], [-10.29, -1.98, 22.4], [-6.86, -3.96, 22.93], [-6.76, -2.05, 23.83], [-8.42, -4.89, 23.92], [-5.24, 7.08, 24.01], [-5.21, 8.99, 25.37], [-8.5, -2.87, 25.17], [-0.05, 5.98, 25.4], [-10.15, -3.74, 26.43], [-8.64, -1.02, 26.57], [-1.58, 4.8, 26.89], [-10.08, -2.05, 27.86], [-0.14, 8.19, 27.93], [-0.0, 7.92, 6.5], [-10.29, 1.99, 8.4], [-10.29, 3.82, 9.47], [-1.59, 7.01, 9.47], [-8.71, 1.07, 9.47], [-8.58, 2.98, 10.83], [-1.72, 8.92, 10.82], [-3.43, 0.0, 10.82], [-3.43, 8.07, 12.18], [-1.85, -1.06, 12.18], [-5.02, -1.06, 12.18], [-3.43, 9.91, 13.24], [0.0, 7.92, 13.76], [-3.43, 9.91, 15.14], [0.0, 7.92, 15.67], [0.0, 9.76, 16.72], [-1.59, 7.01, 16.72], [-8.71, 1.07, 16.72], [-8.58, 2.97, 18.08], [-1.72, 8.92, 18.08], [-3.43, 0.0, 18.08], [-3.43, 8.07, 19.44], [-1.85, -1.07, 19.44], [-5.02, -1.07, 19.44], [-3.43, 9.91, 20.5], [0.0, 7.92, 21.02], [-3.43, 9.91, 22.4], [0.0, 7.92, 22.93], [-0.02, 9.74, 23.93], [-1.6, 6.91, 23.89], [-8.75, 1.01, 24.0], [-8.63, 2.93, 25.34], [-1.78, 8.83, 25.21], [-3.41, 0.11, 25.46], [-3.52, 7.98, 26.63], [-1.77, 10.73, 26.51], [-4.86, -0.83, 27.15], [-3.25, 9.78, 27.64], [-2.37, 1.62, 27.95], [-8.13, 5.76, 39.68], [-7.95, 4.2, 38.77], [-7.77, 2.63, 37.72], [-7.77, 2.63, 35.75], [-7.76, 2.63, 33.74], [-8.14, 5.75, 32.75], [-7.97, 4.2, 31.77], [-7.86, 4.18, 29.71], [-8.67, -1.43, 39.68], [-8.49, -3.0, 38.77], [-8.31, -4.56, 37.72], [-8.31, -4.57, 35.75], [-8.31, -4.56, 33.74], [-8.68, -1.44, 32.75], [-8.51, -3.0, 31.72], [-8.52, -3.04, 29.47], [-9.75, -3.94, 39.68], [-9.57, -5.5, 38.77], [-9.39, 4.82, 37.72], [-9.4, 4.82, 35.75], [-9.4, 4.82, 33.76], [-9.76, -3.93, 32.73], [-9.58, -5.5, 31.76], [-9.57, 6.3, 29.64], [-0.54, 11.39, 39.68], [-0.36, 9.83, 38.77], [-0.18, 8.26, 37.72], [-0.19, 8.26, 35.75], [-0.19, 8.27, 33.75], [-0.55, 11.39, 32.76], [-0.37, 9.86, 31.76], [-0.33, 9.76, 29.65], [-9.21, 3.26, 39.68], [-9.03, 1.69, 38.77], [-8.85, 0.13, 37.72], [-8.86, 0.13, 35.75], [-8.84, 0.13, 33.75], [-9.22, 3.25, 32.75], [-9.01, 1.67, 31.76], [-9.09, 1.67, 29.67], [-0.0, 6.7, 39.68], [-10.12, -0.81, 38.77], [-9.94, -2.37, 37.72], [-9.94, -2.38, 35.75], [-9.95, -2.37, 33.75], [-0.01, 6.7, 32.77], [-10.12, -0.78, 31.81], [-10.1, -0.88, 29.71], [-1.09, 4.2, 39.68], [-0.91, 2.63, 38.77], [-0.72, 1.07, 37.72], [-0.73, 1.06, 35.75], [-0.74, 1.08, 33.74], [-1.09, 4.2, 32.74], [-0.9, 2.64, 31.73], [-0.95, 2.61, 29.55], [-2.17, 1.69, 39.68], [-1.99, 0.13, 38.77], [-1.81, 10.45, 37.72], [-1.81, 10.45, 35.75], [-1.83, 10.45, 33.75], [-2.18, 1.69, 32.72], [-1.98, 0.09, 31.75], [-2.0, 0.18, 29.67], [-3.25, -0.81, 39.68], [-3.07, 9.51, 38.77], [-2.89, 7.95, 37.72], [-2.9, 7.95, 35.75], [-2.9, 7.93, 33.75], [-3.27, -0.81, 32.74], [-3.08, 9.5, 31.78], [-3.07, 9.56, 29.73], [-4.34, 8.58, 39.68], [-4.16, 7.01, 38.77], [-3.98, 5.45, 37.72], [-3.98, 5.44, 35.75], [-3.99, 5.44, 33.73], [-4.34, 8.56, 32.75], [-4.16, 7.01, 31.74], [-4.07, 7.05, 29.59], [-1.63, 8.89, 39.68], [-1.45, 7.32, 38.77], [-1.27, 5.76, 37.72], [-1.27, 5.76, 35.75], [-1.28, 5.76, 33.75], [-1.63, 8.88, 32.75], [-1.48, 7.3, 31.76], [-1.39, 7.35, 29.66], [-2.71, 6.39, 39.68], [-2.53, 4.82, 38.77], [-2.35, 3.26, 37.72], [-2.35, 3.25, 35.75], [-2.37, 3.25, 33.73], [-2.72, 6.38, 32.73], [-2.54, 4.83, 31.69], [-2.47, 4.88, 29.56], [-3.79, 3.88, 39.68], [-3.61, 2.32, 38.77], [-3.43, 0.75, 37.72], [-3.44, 0.75, 35.75], [-3.45, 0.76, 33.73], [-3.81, 3.88, 32.71], [-3.67, 2.34, 31.73], [-3.63, 2.28, 29.65], [-4.88, 1.38, 39.68], [-4.7, -0.18, 38.77], [-4.52, -1.75, 37.72], [-4.52, -1.75, 35.75], [-4.53, -1.75, 33.75], [-4.89, 1.38, 32.71], [-4.71, -0.19, 31.68], [-4.78, -0.25, 29.55], [-5.96, -1.12, 39.68], [-5.78, -2.69, 38.77], [-5.6, 7.64, 37.72], [-5.61, 7.63, 35.75], [-5.61, 7.62, 33.74], [-5.96, -1.13, 32.72], [-5.75, -2.67, 31.74], [-5.84, -2.75, 29.65], [-7.05, -3.62, 39.68], [-6.87, 6.7, 38.77], [-6.68, 5.13, 37.72], [-6.69, 5.13, 35.75], [-6.68, 5.11, 33.74], [-7.05, -3.63, 32.72], [-6.88, 6.65, 31.74], [-6.87, 6.74, 29.66], [-5.42, 6.07, 39.68], [-5.24, 4.51, 38.77], [-5.06, 2.94, 37.72], [-5.06, 2.94, 35.75], [-5.06, 2.94, 33.72], [-5.43, 6.06, 32.72], [-5.23, 4.51, 31.67], [-5.16, 4.56, 29.56], [-6.5, 3.57, 39.68], [-6.32, 2.01, 38.77], [-6.14, 0.44, 37.72], [-6.15, 0.44, 35.75], [-6.14, 0.43, 33.74], [-6.51, 3.56, 32.71], [-6.33, 1.99, 31.67], [-6.35, 1.96, 29.55], [-7.59, 1.07, 39.68], [-7.41, -0.5, 38.77], [-7.23, -2.06, 37.72], [-7.23, -2.06, 35.75], [-7.22, -2.07, 33.73], [-7.58, 1.06, 32.73], [-7.41, -0.51, 31.74], [-7.45, -0.5, 29.64]], "largest_force_eV_per_A": 0.059}, "notes_on_the_results": {"known_limit": "The crystals have begun to react or mix, which the values include, where atoms have lost at least half of their shortest bonds to their own crystal and are bonded to the other: 3 S of Pd₃P₂S₈ (from P to Pt). Against measurements of liquid metals on crystals with a gap, this method's works of separation did worse than predicting no change. They are those of ideal, clean faces, and can be many times the measured ones, above all on diamond, SiC and nitrides.", "warnings": ["The joined cell has rearranged, moving an atom of S in Pd₃P₂S₈ by 4.6 Å, and another search could end elsewhere."]}, "run_times": ["structure search with the learned potential PET-MAD and D3 (269 atoms): 958 s on 16 vCPUs (AMD EPYC).", "r²SCAN+rVV10 potentials and edges of a bulk crystal in our DFT code (13 atoms): 12 s on 16 vCPUs (Intel Xeon).", "HSE06 band edges of a bulk crystal in our DFT code (13 atoms): 12 s on 16 vCPUs (AMD EPYC).", "r²SCAN+rVV10 relaxation of a slab in our DFT code, 3 runs (117 to 269 atoms): 146 to 2,055 s each on 16 vCPUs (AMD EPYC, Intel Xeon).", "r²SCAN+rVV10 single point of a slab in our DFT code (269 atoms): 952 s on 60 vCPUs (AMD EPYC).", "r²SCAN+rVV10 single point of a slab in our DFT code, 2 runs (117 to 152 atoms): 189 to 387 s each on 16 vCPUs (AMD EPYC, Intel Xeon)."]}